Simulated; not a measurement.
{"material": "I4₁/a BaWO₄(001) on P-4m2 AlGaAs₂(001) [zincblende (100)]", "family": "junctions of semiconductors and insulators", "design": {"substrate": "AlGaAs2", "film": "BaWO4", "fit": 1}, "method": "One abrupt interface between two stoichiometric slabs in vacuum, at 0 K, with the film strained to the substrate. Indices are on the axes of each space group's standard setting. Each crystal was relaxed beforehand in r²SCAN+rVV10 in VASP. The learned potential PET-MAD ranked its faces and endings, and with D3 chose the arrangement, and but for magnetic metals and some other magnets set the film's thinning and inner displacements and each slab's far face, which DFT holds as they are. r²SCAN+rVV10 in our DFT code (PAW, 480 eV, dipole correction) relaxed up to 6 Å on each side of the interface, and the same atoms of each slab alone, for up to three pairs of endings. The values are those of the pair with the highest work of separation less the cost of its two cuts, which is the potential's less what the bare slabs gain in DFT. Band edges are those of the unstrained bulk crystals in HSE06, plus any spin–orbit shift from r²SCAN in VASP, lined up by the atoms' potentials in each slab's middle, and followed to the interface along any field there.", "check_against_measurements": {"summary": "The valence offsets were compared with published measurements on 103 pairs, whatever face was measured, and the conduction offsets on 40, many of them derived from measured gaps. They were 0.91 and 0.93 eV off (root mean square). Half of the valence offsets were within 0.38 eV, but 19 missed by over 1 eV, and the worst by 3.9 eV. Sorted afterwards, those with a face that is said to be made neutral by a partly filled plane, or with a warning of a field, did no better than predicting no change, and those with a gap of over 6 eV were about 1.2 eV off. The work and the dipole are unchecked. About a fifth of the library was added after this comparison: most of its magnets, ordered alloys and semimetals, every crystal of over 24 atoms, and those with Pr, Nd or a noble gas.", "properties": {"valence offset": {"bar": "missed, with a mean error in a change of 0.92 eV, against a bar of 0.35 and 1.76 for predicting no change", "least_change_taken_as_resolved": "0.95 eV"}, "conduction offset": {"bar": "missed, with a mean error in a change of 0.70 eV, against a bar of 0.35 and 1.42 for predicting no change", "least_change_taken_as_resolved": "0.95 eV"}}}, "warnings": ["Under this face, AlGaAs₂'s ordered cell has planes with unlike shares of Ga and Al, where a random alloy's are alike. So its bare levels and the values belong to this ordering and ending, and needn't be the alloy's.", "AlGaAs₂ is a small ordered cell, which stands for a crystal whose mixed atoms are usually disordered. Its gap and band edges may differ from a random one's by a few tenths of an eV.", "Nothing tests how far the two crystals would react in time, or whether this interface could be grown. Other faces, endings or oxygen contents can give very different values."], "caution": "Some of these results are doubtful; see the notes after them.", "substrate": {"formula": "AlGaAs2", "space_group": "P-4m2", "lattice_lengths_A": [3.996, 3.996, 5.672], "face": "(001)", "cells_in_the_ending": 2, "outer_planes_before_relaxing": "Ga, As₂ at 1.4 Å, Al₂ at 2.8 Å", "on_the_relaxed_bare_face": "each element's outermost atom lies at a depth of 0.0 Å for Ga, 0.1 Å for As and 1.6 Å for Al", "hse06_gap_eV": 1.75, "r2scan_rvv10_gap_without_spin_orbit_coupling_eV": 1.46, "spin_orbit_coupling_included": true, "bare_ionisation_energy_eV": 5.21, "bare_electron_affinity_eV": 3.46}, "film": {"formula": "BaWO4", "space_group": "I4_1/a", "lattice_lengths_A": [5.609, 5.609, 12.56], "face": "(001)", "cells_in_the_ending": 1, "outer_planes_before_relaxing": "O₂, BaW at 1.0 Å, O₂ at 2.0 Å", "on_the_relaxed_bare_face": "each element's outermost atom lies at a depth of 0.0 Å for O, 0.9 Å for Ba and 1.0 Å for W", "note": "The lattice lengths are the unstrained crystal's, and the bare levels the strained film's.", "hse06_gap_eV": 6.22, "r2scan_rvv10_gap_without_spin_orbit_coupling_eV": 5.19, "spin_orbit_coupling_included": true, "bare_ionisation_energy_eV": 8.02, "bare_electron_affinity_eV": 1.8}, "fit": "1 cell of BaWO₄(001) on 2 of AlGaAs₂(001), with [010] along [110], in 31.9 Å² and 68 atoms; the film is strained by +0.8% and +0.8% in the plane and −1.7% along its normal", "values": {"valence_offset_eV": -4.29, "conduction_offset_eV": 0.17, "work_of_separation_J_per_m2": 0.77, "shortest_distance_across_A": 2.09, "interface_dipole_eV": -1.48, "alignment": "straddling (type I), with the lower conduction edge in AlGaAs₂ and the higher valence edge in AlGaAs₂"}, "standard_errors": {}, "definitions": {"valence_offset_eV": "The film's valence edge less the substrate's.", "conduction_offset_eV": "The film's conduction edge less the substrate's.", "work_of_separation_J_per_m2": "The energy to part the interface into two relaxed slabs, with the film still strained.", "shortest_distance_across_A": "The shortest distance between an atom of the substrate and one of the film.", "interface_dipole_eV": "How far joining raises the film's levels against the substrate's, from where a common vacuum level puts them."}, "search": ["the learned potential PET-MAD, with D3's dispersion, relaxed 32 placings, and has a work of separation of 0.81 J/m² for this one", "AlGaAs₂(001) is made neutral by a partly filled outer plane, and ends, before relaxing and in 2 cells of its face, in Ga, As₂ at 1.4 Å, Al₂ at 2.8 Å", "BaWO₄ ends, before relaxing and in one cell of its face, in O₂, BaW at 1.0 Å, O₂ at 2.0 Å", "AlGaAs₂'s indices are on its ordered cell's axes, and its (001) is the (100) face of its parent zincblende"], "other_endings": [], "bonding": "shortest distance across 2.09 Å (O–Ga, the film's atom first); contacts within 1.17 times their covalent radii and 0.7 Å of both atoms' shortest: O–Ga 6.3 per nm² at 2.09–2.10 Å, Ba–As 6.3 per nm² at 3.48–3.49 Å", "structure": {"cell_A": [[3.996, 3.996, 0.0], [-3.996, 3.996, 0.0], [0.0, 0.0, 53.76]], "symbols": "Ga As As Al Al As As Ga Ga As As Al Al As As Ga Ga As As Al Al As As Ga Ga As As Al Al As As Ga O O Ba W O O O O Ba W O O O O Ba W O O O O Ba W O O O O Ba W O O O O Ba W O O", "substrate_atoms": 32, "positions_from_the_learned_potential_A": [[4.0, 4.0, 7.21], [0.0, 5.71, 7.26], [-0.0, 2.28, 7.26], [-2.0, 5.99, 8.75], [2.0, 5.99, 8.76], [2.0, 3.99, 10.19], [-2.0, 3.99, 10.19], [0.0, 0.0, 11.6], [0.0, 4.0, 11.6], [0.0, 5.99, 13.03], [0.0, 2.0, 13.03], [2.0, 2.0, 14.44], [-2.0, 2.0, 14.44], [2.0, 4.0, 15.86], [-2.0, 4.0, 15.86], [0.0, 0.0, 17.28], [0.0, 4.0, 17.28], [0.0, 5.99, 18.7], [0.0, 2.0, 18.7], [2.0, 2.0, 20.11], [-2.0, 2.0, 20.11], [2.0, 4.0, 21.53], [-2.0, 4.0, 21.53], [-0.0, 0.0, 22.98], [0.0, 4.0, 22.95], [-0.02, 5.97, 24.36], [0.02, 2.02, 24.36], [2.0, 2.0, 25.84], [-2.0, 2.0, 25.74], [2.29, 4.06, 27.21], [-2.3, 3.93, 27.21], [-0.0, 3.99, 27.83], [1.43, 3.71, 46.55], [-1.42, 4.26, 46.54], [0.0, 7.97, 45.64], [0.0, 3.98, 45.54], [0.34, 5.49, 44.61], [-0.33, 2.46, 44.62], [-2.35, 4.53, 43.52], [2.36, 3.42, 43.52], [2.01, 5.98, 42.53], [-1.99, 5.97, 42.53], [0.56, 2.32, 41.53], [-0.55, 5.64, 41.53], [-2.54, 3.64, 40.44], [2.56, 4.32, 40.44], [0.01, 3.98, 39.44], [0.01, 7.97, 39.44], [0.35, 1.43, 38.44], [-0.33, 6.53, 38.44], [1.67, 4.53, 37.36], [-1.65, 3.42, 37.36], [-1.99, 5.98, 36.36], [2.01, 5.97, 36.36], [0.56, 6.31, 35.36], [-0.55, 1.64, 35.36], [1.45, 3.64, 34.27], [-1.43, 4.32, 34.27], [0.01, 7.98, 33.3], [0.01, 3.98, 33.29], [0.39, 5.4, 32.28], [-0.38, 2.56, 32.28], [-2.47, 4.6, 31.03], [2.47, 3.36, 31.05], [2.0, 5.98, 30.16], [-2.0, 5.99, 30.04], [0.46, 2.54, 29.23], [-0.45, 5.45, 29.23]], "relaxed_positions_A": [[4.0, 4.0, 7.21], [0.0, 5.71, 7.26], [-0.0, 2.28, 7.26], [-2.0, 5.99, 8.75], [2.0, 5.99, 8.76], [2.0, 3.99, 10.19], [-2.0, 3.99, 10.19], [0.0, 0.0, 11.6], [0.0, 4.0, 11.6], [0.0, 5.99, 13.03], [0.0, 2.0, 13.03], [2.0, 2.0, 14.44], [-2.0, 2.0, 14.44], [2.0, 4.0, 15.86], [-2.0, 4.0, 15.86], [0.0, 0.0, 17.28], [0.0, 4.0, 17.28], [0.0, 5.99, 18.7], [0.0, 2.0, 18.7], [2.0, 2.0, 20.11], [-2.0, 2.0, 20.11], [2.0, 4.0, 21.53], [-2.0, 4.0, 21.53], [0.0, -0.0, 22.96], [0.0, 4.0, 22.93], [-0.02, 5.97, 24.36], [0.02, 2.02, 24.36], [2.0, 2.0, 25.82], [-2.0, 2.0, 25.73], [2.28, 4.05, 27.23], [-2.28, 3.94, 27.24], [0.0, 3.99, 27.83], [1.42, 3.72, 46.55], [-1.43, 4.27, 46.55], [-0.0, 7.98, 45.64], [-0.0, 3.99, 45.55], [0.33, 5.5, 44.62], [-0.33, 2.47, 44.62], [-2.35, 4.54, 43.52], [2.35, 3.43, 43.52], [2.0, 5.98, 42.53], [-2.0, 5.98, 42.53], [0.56, 2.33, 41.53], [-0.55, 5.65, 41.53], [-2.55, 3.65, 40.45], [2.56, 4.32, 40.44], [0.0, 3.99, 39.45], [0.0, 7.98, 39.44], [0.34, 1.43, 38.45], [-0.33, 6.53, 38.45], [1.66, 4.54, 37.36], [-1.66, 3.43, 37.36], [-1.99, 5.98, 36.36], [2.0, 5.98, 36.36], [0.56, 6.32, 35.36], [-0.55, 1.65, 35.36], [1.45, 3.65, 34.28], [-1.44, 4.32, 34.27], [0.0, 7.98, 33.25], [0.0, 3.99, 33.28], [0.39, 5.41, 32.28], [-0.38, 2.56, 32.28], [-2.44, 4.61, 31.07], [2.44, 3.37, 31.07], [2.0, 5.99, 30.12], [-2.0, 5.99, 30.05], [0.46, 2.52, 29.25], [-0.45, 5.47, 29.25]], "largest_force_eV_per_A": 0.073}, "notes_on_the_results": {"known_limit": "Our DFT code often warns that a k-mesh, which is shifted off Γ, lacks the crystal's symmetry. For 107 bulk crystals with that warning, the HSE06 gaps were within 0.1 eV of VASP's. Its effect on the slabs is untested. ", "warnings": ["AlGaAs₂'s bare levels, and so the dipole, are those of its partly filled plane, and may be far from a real surface's. So may the line-up, where the crystals hardly bond.", "Alone, the slab of AlGaAs₂ has rearranged, moving an atom of Ga by 1.2 Å, much as in the joined cell. Its bare levels are that slab's, and the work is measured against it."]}, "run_times": ["structure search with the learned potential PET-MAD and D3 (68 atoms): 121 s on 16 vCPUs (Intel Xeon).", "r²SCAN+rVV10 potentials and edges of a bulk crystal in our DFT code, 2 runs (4 to 12 atoms): 6 to 7 s each on 16 vCPUs (AMD EPYC, Intel Xeon).", "HSE06 band edges of a bulk crystal in our DFT code, 2 runs (4 to 12 atoms): 9 to 25 s each on 16 vCPUs (AMD EPYC, Intel Xeon).", "r²SCAN+rVV10 relaxation of a slab in our DFT code, 3 runs (32 to 68 atoms): 61 to 319 s each on 16 vCPUs (AMD EPYC, Intel Xeon).", "r²SCAN+rVV10 single point of a slab in our DFT code, 3 runs (32 to 68 atoms): 22 to 123 s each on 16 vCPUs (AMD EPYC, Intel Xeon)."]}